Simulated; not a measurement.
{"material": "Fm-3m LaN(100) on P-62m CaP(10-10)", "family": "junctions of semiconductors and insulators", "design": {"substrate": "CaP", "film": "LaN", "fit": 1}, "method": "One abrupt interface between two stoichiometric slabs in vacuum, at 0 K, with the film strained to the substrate. Indices are on the axes of each space group's standard setting. Each crystal was relaxed beforehand in r²SCAN+rVV10 in VASP. The learned potential PET-MAD ranked its faces and endings, and with D3 chose the arrangement, and but for magnetic metals and some other magnets set the film's thinning and inner displacements and each slab's far face, which DFT holds as they are. r²SCAN+rVV10 in our DFT code (PAW, 480 eV, dipole correction) relaxed up to 6 Å on each side of the interface, and the same atoms of each slab alone, for up to three pairs of endings. The values are those of the pair with the highest work of separation less the cost of its two cuts, which is the potential's less what the bare slabs gain in DFT. Band edges are those of the unstrained bulk crystals in HSE06, plus any spin–orbit shift from r²SCAN in VASP, lined up by the atoms' potentials in each slab's middle, and followed to the interface along any field there.", "check_against_measurements": {"summary": "The valence offsets were compared with published measurements on 103 pairs, whatever face was measured, and the conduction offsets on 40, many of them derived from measured gaps. They were 0.91 and 0.93 eV off (root mean square). Half of the valence offsets were within 0.38 eV, but 19 missed by over 1 eV, and the worst by 3.9 eV. Sorted afterwards, those with a face that is said to be made neutral by a partly filled plane, or with a warning of a field, did no better than predicting no change, and those with a gap of over 6 eV were about 1.2 eV off. The work and the dipole are unchecked. About a fifth of the library was added after this comparison: most of its magnets, ordered alloys and semimetals, every crystal of over 24 atoms, and those with Pr, Nd or a noble gas.", "properties": {"valence offset": {"bar": "missed, with a mean error in a change of 0.92 eV, against a bar of 0.35 and 1.76 for predicting no change", "least_change_taken_as_resolved": "0.95 eV"}, "conduction offset": {"bar": "missed, with a mean error in a change of 0.70 eV, against a bar of 0.35 and 1.42 for predicting no change", "least_change_taken_as_resolved": "0.95 eV"}}}, "known_limit": "Our DFT code often warns that a k-mesh, which is shifted off Γ, lacks the crystal's symmetry. For 107 bulk crystals with that warning, the HSE06 gaps were within 0.1 eV of VASP's. Its effect on the slabs is untested.", "warnings": ["Nothing tests how far the two crystals would react in time, or whether this interface could be grown. Other faces, endings or oxygen contents can give very different values."], "caution": "Some of these results are doubtful; see the notes after them.", "substrate": {"formula": "CaP", "space_group": "P-62m", "lattice_lengths_A": [7.626, 7.626, 5.704], "face": "(10-10)", "cells_in_the_ending": 1, "outer_planes_before_relaxing": "CaP₂, Ca at 0.3 Å, Ca₂P₂ at 2.4 Å", "on_the_relaxed_bare_face": "each element's outermost atom lies at a depth of 0.0 Å for Ca and 0.0 Å for P", "hse06_gap_eV": 1.03, "r2scan_rvv10_gap_without_spin_orbit_coupling_eV": 0.59, "spin_orbit_coupling_included": false, "bare_ionisation_energy_eV": 3.34, "bare_electron_affinity_eV": 2.31}, "film": {"formula": "LaN", "space_group": "Fm-3m", "lattice_lengths_A": [5.29, 5.29, 5.29], "face": "(100)", "cells_in_the_ending": 1, "outer_planes_before_relaxing": "LaN, LaN at 2.6 Å", "on_the_relaxed_bare_face": "each element's outermost atom lies at a depth of 0.0 Å for La and 0.1 Å for N", "note": "The lattice lengths are the unstrained crystal's, and the bare levels the strained film's.", "hse06_gap_eV": 0.64, "r2scan_rvv10_gap_without_spin_orbit_coupling_eV": 0.13, "spin_orbit_coupling_included": true, "bare_ionisation_energy_eV": 3.54, "bare_electron_affinity_eV": 2.9}, "fit": "6 cells of LaN(100) on 2 of CaP(10-10), with [011] along [1-210], in 87.0 Å² and 204 atoms; the film is strained by +1.9% and +1.7% in the plane and −0.8% along its normal", "values": {"valence_offset_eV": -0.8, "conduction_offset_eV": -1.18, "work_of_separation_J_per_m2": 0.96, "shortest_distance_across_A": 2.61, "interface_dipole_eV": -0.59, "alignment": "a broken gap (type III), with the lower conduction edge in LaN and the higher valence edge in CaP"}, "standard_errors": {"valence_offset_eV": 0.2, "conduction_offset_eV": 0.2, "interface_dipole_eV": 0.2}, "definitions": {"valence_offset_eV": "The film's valence edge less the substrate's.", "conduction_offset_eV": "The film's conduction edge less the substrate's.", "work_of_separation_J_per_m2": "The energy to part the interface into two relaxed slabs, with the film still strained.", "shortest_distance_across_A": "The shortest distance between an atom of the substrate and one of the film.", "interface_dipole_eV": "How far joining raises the film's levels against the substrate's, from where a common vacuum level puts them.", "standard_errors": "Rough allowances for tied endings, a field in a slab, charge in r²SCAN's bands or a semimetal's gap on the k-mesh. They aren't statistical, and leave out the method's own error."}, "search": ["the learned potential PET-MAD, with D3's dispersion, relaxed 32 placings, and has a work of separation of 1.10 J/m² for this one", "CaP ends, before relaxing and in one cell of its face, in CaP₂, Ca at 0.3 Å, Ca₂P₂ at 2.4 Å", "LaN ends, before relaxing and in one cell of its face, in LaN, LaN at 2.6 Å"], "other_endings": [], "bonding": "shortest distance across 2.61 Å (N–Ca, the film's atom first); contacts within 1.17 times their covalent radii and 0.7 Å of both atoms' shortest: N–Ca 3.4 per nm² at 2.61–2.67 Å, La–P 4.6 per nm² at 2.98–3.08 Å, La–Ca 2.3 per nm² at 3.36–3.46 Å", "structure": {"cell_A": [[0.0, 7.626, 0.0], [-11.408, 0.0, 0.0], [0.0, 0.0, 61.44]], "symbols": "Ca P P Ca Ca Ca P P Ca P P Ca Ca P P Ca Ca Ca P P Ca P P Ca Ca P P Ca Ca Ca P P Ca P P Ca Ca P P Ca Ca Ca P P Ca P P Ca Ca P P Ca Ca Ca P P Ca P P Ca Ca P P Ca Ca Ca P P Ca P P Ca Ca P P Ca Ca Ca P P Ca P P Ca Ca P P Ca Ca Ca P P Ca P P Ca La N La N La N La N La N La N La N La N La N La N La N La N La N La N La N La N La N La N La N La N La N La N La N La N La N La N La N La N La N La N La N La N La N La N La N La N La N La N La N La N La N La N La N La N La N La N La N La N La N La N La N La N La N La N", "substrate_atoms": 96, "positions_from_the_learned_potential_A": [[-2.85, 5.47, 6.96], [-1.11, 7.57, 6.99], [-4.6, 7.57, 6.99], [-5.7, 2.43, 7.24], [-5.71, 6.14, 9.2], [-2.85, 1.05, 9.13], [-1.73, 3.79, 9.08], [-3.98, 3.79, 9.08], [-5.7, 2.62, 11.19], [-1.15, 0.0, 11.34], [-4.56, 0.0, 11.34], [-2.85, 5.18, 11.5], [-2.85, 1.36, 13.38], [-1.15, 3.81, 13.54], [-4.56, 3.81, 13.54], [-5.7, 6.45, 13.71], [-5.7, 2.35, 15.74], [-2.85, 4.9, 15.74], [-1.73, 7.63, 15.74], [-3.97, 7.63, 15.74], [-5.7, 6.45, 17.78], [-1.15, 3.81, 17.95], [-4.56, 3.81, 17.95], [-2.85, 1.36, 18.1], [-2.85, 5.18, 19.99], [-1.15, 7.63, 20.15], [-4.56, 7.63, 20.15], [-5.7, 2.64, 20.31], [-5.7, 6.16, 22.35], [-2.85, 1.09, 22.35], [-1.73, 3.81, 22.35], [-3.97, 3.81, 22.35], [-5.7, 2.64, 24.38], [-1.15, 0.0, 24.55], [-4.56, 0.0, 24.55], [-2.85, 5.18, 24.71], [-2.84, 1.36, 26.6], [-1.14, 3.82, 26.68], [-4.56, 3.84, 26.67], [-5.71, 6.45, 26.91], [-5.71, 2.36, 28.78], [-2.82, 4.95, 28.81], [-1.72, 7.61, 29.12], [-3.97, 0.06, 28.97], [-5.64, 6.42, 30.87], [-1.17, 3.74, 30.84], [-4.57, 3.94, 30.79], [-3.11, 1.7, 31.28], [-8.56, 5.47, 6.96], [-6.82, 7.57, 6.99], [-10.3, 7.57, 6.99], [-11.41, 2.43, 7.24], [-0.0, 6.14, 9.2], [-8.56, 1.05, 9.13], [-7.43, 3.79, 9.08], [-9.68, 3.79, 9.08], [-11.41, 2.62, 11.19], [-6.85, 0.0, 11.34], [-10.26, 0.0, 11.34], [-8.56, 5.18, 11.5], [-8.56, 1.36, 13.38], [-6.85, 3.81, 13.54], [-10.26, 3.81, 13.54], [0.0, 6.45, 13.71], [0.0, 2.35, 15.74], [-8.56, 4.9, 15.74], [-7.44, 7.63, 15.74], [-9.67, 7.63, 15.74], [0.0, 6.45, 17.78], [-6.85, 3.81, 17.95], [-10.26, 3.81, 17.95], [-8.56, 1.36, 18.1], [-8.56, 5.18, 19.99], [-6.85, 7.63, 20.15], [-10.26, 7.63, 20.15], [0.0, 2.64, 20.31], [0.0, 6.16, 22.35], [-8.56, 1.09, 22.35], [-7.44, 3.81, 22.35], [-9.67, 3.81, 22.35], [0.0, 2.64, 24.38], [-6.85, 0.0, 24.55], [-10.26, 0.0, 24.55], [-8.56, 5.18, 24.71], [-8.56, 1.35, 26.61], [-6.87, 3.84, 26.69], [-10.25, 3.82, 26.71], [-11.4, 6.45, 26.96], [-11.41, 2.26, 28.83], [-8.6, 4.92, 28.92], [-7.43, 0.03, 29.0], [-9.68, 7.59, 29.14], [-0.02, 6.24, 31.22], [-6.79, 3.93, 30.91], [-10.35, 3.67, 30.98], [-8.33, 1.67, 31.27], [-9.48, 4.02, 54.48], [-7.73, 5.69, 54.39], [-7.61, 5.88, 51.98], [-9.51, 3.98, 52.04], [-9.52, 3.96, 49.42], [-7.62, 5.87, 49.42], [-7.62, 5.87, 46.8], [-9.52, 3.96, 46.8], [-9.52, 3.96, 44.17], [-7.62, 5.87, 44.17], [-7.62, 5.87, 41.55], [-9.52, 3.96, 41.55], [-9.52, 3.96, 38.93], [-7.62, 5.87, 38.93], [-7.59, 5.85, 36.39], [-9.5, 4.01, 36.33], [-9.25, 4.14, 33.72], [-7.72, 6.05, 33.99], [-5.68, 4.02, 54.48], [-3.93, 5.69, 54.39], [-3.81, 5.88, 51.98], [-5.71, 3.98, 52.04], [-5.72, 3.96, 49.42], [-3.82, 5.87, 49.42], [-3.82, 5.87, 46.8], [-5.72, 3.96, 46.8], [-5.72, 3.96, 44.17], [-3.82, 5.87, 44.17], [-3.82, 5.87, 41.55], [-5.72, 3.96, 41.55], [-5.72, 3.96, 38.93], [-3.82, 5.87, 38.93], [-3.8, 5.8, 36.37], [-5.69, 3.9, 36.33], [-5.5, 3.99, 33.67], [-4.17, 6.02, 33.94], [-1.88, 4.02, 54.48], [-0.13, 5.69, 54.39], [-0.0, 5.88, 51.98], [-1.91, 3.98, 52.04], [-1.91, 3.96, 49.42], [-0.01, 5.87, 49.42], [-0.01, 5.87, 46.8], [-1.91, 3.96, 46.8], [-1.91, 3.96, 44.17], [-0.01, 5.87, 44.17], [-0.01, 5.87, 41.55], [-1.91, 3.96, 41.55], [-1.91, 3.96, 38.93], [-0.01, 5.87, 38.93], [-0.0, 5.82, 36.38], [-1.9, 3.99, 36.36], [-1.68, 3.79, 33.76], [-0.04, 5.97, 33.75], [-9.48, 0.21, 54.48], [-7.73, 1.88, 54.39], [-7.61, 2.06, 51.98], [-9.51, 0.17, 52.04], [-9.52, 0.15, 49.42], [-7.62, 2.06, 49.42], [-7.62, 2.06, 46.8], [-9.52, 0.15, 46.8], [-9.52, 0.15, 44.17], [-7.62, 2.06, 44.17], [-7.62, 2.06, 41.55], [-9.52, 0.15, 41.55], [-9.52, 0.15, 38.93], [-7.62, 2.06, 38.93], [-7.61, 2.13, 36.36], [-9.55, 0.15, 36.38], [-9.6, 0.19, 34.0], [-7.89, 1.95, 33.79], [-5.68, 0.21, 54.48], [-3.93, 1.88, 54.39], [-3.81, 2.06, 51.98], [-5.71, 0.17, 52.04], [-5.72, 0.15, 49.42], [-3.82, 2.06, 49.42], [-3.82, 2.06, 46.8], [-5.72, 0.15, 46.8], [-5.72, 0.15, 44.17], [-3.82, 2.06, 44.17], [-3.82, 2.06, 41.55], [-5.72, 0.15, 41.55], [-5.72, 0.15, 38.93], [-3.82, 2.06, 38.93], [-3.8, 2.08, 36.37], [-5.74, 0.23, 36.36], [-5.78, 0.18, 34.0], [-3.73, 1.98, 33.76], [-1.88, 0.21, 54.48], [-0.13, 1.88, 54.39], [-0.0, 2.06, 51.98], [-1.91, 0.17, 52.04], [-1.91, 0.15, 49.42], [-0.01, 2.06, 49.42], [-0.01, 2.06, 46.8], [-1.91, 0.15, 46.8], [-1.91, 0.15, 44.17], [-0.01, 2.06, 44.17], [-0.01, 2.06, 41.55], [-1.91, 0.15, 41.55], [-1.91, 0.15, 38.93], [-0.01, 2.06, 38.93], [-11.38, 2.1, 36.41], [-1.97, 0.08, 36.38], [-1.95, 0.07, 34.01], [-0.31, 1.85, 34.07]], "relaxed_positions_A": [[-2.85, 5.47, 6.96], [-1.11, 7.57, 6.99], [-4.6, 7.57, 6.99], [-5.7, 2.43, 7.24], [-5.71, 6.14, 9.2], [-2.85, 1.05, 9.13], [-1.73, 3.79, 9.08], [-3.98, 3.79, 9.08], [-5.7, 2.62, 11.19], [-1.15, 0.0, 11.34], [-4.56, 0.0, 11.34], [-2.85, 5.18, 11.5], [-2.85, 1.36, 13.38], [-1.15, 3.81, 13.54], [-4.56, 3.81, 13.54], [-5.7, 6.45, 13.71], [-5.7, 2.35, 15.74], [-2.85, 4.9, 15.74], [-1.73, 7.63, 15.74], [-3.97, 7.63, 15.74], [-5.7, 6.45, 17.78], [-1.15, 3.81, 17.95], [-4.56, 3.81, 17.95], [-2.85, 1.36, 18.1], [-2.85, 5.18, 19.99], [-1.15, 7.63, 20.15], [-4.56, 7.63, 20.15], [-5.7, 2.64, 20.31], [-5.7, 6.16, 22.35], [-2.85, 1.09, 22.35], [-1.73, 3.81, 22.35], [-3.97, 3.81, 22.35], [-5.7, 2.64, 24.38], [-1.15, 0.0, 24.55], [-4.56, 0.0, 24.55], [-2.85, 5.18, 24.71], [-2.85, 1.37, 26.61], [-1.15, 3.82, 26.68], [-4.57, 3.84, 26.67], [-5.72, 6.45, 26.93], [-5.72, 2.36, 28.8], [-2.83, 4.94, 28.83], [-1.74, 7.62, 29.11], [-3.98, 0.06, 28.99], [-5.68, 6.39, 30.86], [-1.19, 3.76, 30.83], [-4.59, 3.93, 30.81], [-3.1, 1.7, 31.3], [-8.56, 5.47, 6.96], [-6.82, 7.57, 6.99], [-10.3, 7.57, 6.99], [-11.41, 2.43, 7.24], [-0.0, 6.14, 9.2], [-8.56, 1.05, 9.13], [-7.43, 3.79, 9.08], [-9.68, 3.79, 9.08], [-11.41, 2.62, 11.19], [-6.85, 0.0, 11.34], [-10.26, 0.0, 11.34], [-8.56, 5.18, 11.5], [-8.56, 1.36, 13.38], [-6.85, 3.81, 13.54], [-10.26, 3.81, 13.54], [0.0, 6.45, 13.71], [0.0, 2.35, 15.74], [-8.56, 4.9, 15.74], [-7.44, 7.63, 15.74], [-9.67, 7.63, 15.74], [0.0, 6.45, 17.78], [-6.85, 3.81, 17.95], [-10.26, 3.81, 17.95], [-8.56, 1.36, 18.1], [-8.56, 5.18, 19.99], [-6.85, 7.63, 20.15], [-10.26, 7.63, 20.15], [0.0, 2.64, 20.31], [0.0, 6.16, 22.35], [-8.56, 1.09, 22.35], [-7.44, 3.81, 22.35], [-9.67, 3.81, 22.35], [0.0, 2.64, 24.38], [-6.85, 0.0, 24.55], [-10.26, 0.0, 24.55], [-8.56, 5.18, 24.71], [-8.57, 1.36, 26.61], [-6.87, 3.84, 26.69], [-10.26, 3.82, 26.71], [-11.41, 6.45, 26.97], [-11.42, 2.27, 28.84], [-8.62, 4.91, 28.94], [-7.45, 0.03, 29.0], [-9.68, 7.6, 29.12], [-0.02, 6.24, 31.22], [-6.82, 3.91, 30.93], [-10.37, 3.68, 30.99], [-8.36, 1.68, 31.26], [-9.45, 4.02, 54.59], [-7.7, 5.69, 54.5], [-7.58, 5.88, 52.09], [-9.48, 3.99, 52.16], [-9.48, 3.97, 49.53], [-7.58, 5.87, 49.53], [-7.58, 5.87, 46.91], [-9.48, 3.97, 46.91], [-9.48, 3.97, 44.29], [-7.58, 5.87, 44.29], [-7.58, 5.87, 41.66], [-9.48, 3.97, 41.66], [-9.48, 3.97, 39.04], [-7.58, 5.87, 39.04], [-7.55, 5.85, 36.44], [-9.47, 4.03, 36.39], [-9.21, 4.14, 33.74], [-7.74, 6.07, 34.05], [-5.64, 4.02, 54.59], [-3.89, 5.69, 54.5], [-3.77, 5.88, 52.09], [-5.67, 3.99, 52.16], [-5.68, 3.97, 49.53], [-3.78, 5.87, 49.53], [-3.78, 5.87, 46.91], [-5.68, 3.97, 46.91], [-5.68, 3.97, 44.29], [-3.78, 5.87, 44.29], [-3.78, 5.87, 41.66], [-5.68, 3.97, 41.66], [-5.68, 3.97, 39.04], [-3.78, 5.87, 39.04], [-3.76, 5.8, 36.42], [-5.64, 3.86, 36.41], [-5.46, 3.95, 33.69], [-4.18, 5.98, 34.02], [-1.84, 4.02, 54.59], [-0.09, 5.69, 54.5], [0.03, 5.88, 52.09], [-1.87, 3.99, 52.16], [-1.88, 3.97, 49.53], [0.02, 5.87, 49.53], [0.02, 5.87, 46.91], [-1.88, 3.97, 46.91], [-1.88, 3.97, 44.29], [0.02, 5.87, 44.29], [0.02, 5.87, 41.66], [-1.88, 3.97, 41.66], [-1.88, 3.97, 39.04], [0.02, 5.87, 39.04], [0.06, 5.82, 36.43], [-1.88, 3.98, 36.41], [-1.63, 3.82, 33.77], [-0.05, 5.95, 33.82], [-9.45, 0.21, 54.59], [-7.7, 1.88, 54.5], [-7.58, 2.07, 52.09], [-9.48, 0.17, 52.16], [-9.48, 0.15, 49.53], [-7.58, 2.06, 49.53], [-7.58, 2.06, 46.91], [-9.48, 0.15, 46.91], [-9.48, 0.15, 44.29], [-7.58, 2.06, 44.29], [-7.58, 2.06, 41.66], [-9.48, 0.15, 41.66], [-9.48, 0.15, 39.04], [-7.58, 2.06, 39.04], [-7.55, 2.13, 36.4], [-9.54, 0.14, 36.41], [-9.56, 0.2, 34.03], [-7.88, 1.98, 33.87], [-5.64, 0.21, 54.59], [-3.89, 1.88, 54.5], [-3.77, 2.07, 52.09], [-5.67, 0.17, 52.16], [-5.68, 0.15, 49.53], [-3.78, 2.06, 49.53], [-3.78, 2.06, 46.91], [-5.68, 0.15, 46.91], [-5.68, 0.15, 44.29], [-3.78, 2.06, 44.29], [-3.78, 2.06, 41.66], [-5.68, 0.15, 41.66], [-5.68, 0.15, 39.04], [-3.78, 2.06, 39.04], [-3.75, 2.1, 36.41], [-5.74, 0.22, 36.38], [-5.75, 0.18, 34.02], [-3.77, 1.96, 33.82], [-1.84, 0.21, 54.59], [-0.09, 1.88, 54.5], [0.03, 2.07, 52.09], [-1.87, 0.17, 52.16], [-1.88, 0.15, 49.53], [0.02, 2.06, 49.53], [0.02, 2.06, 46.91], [-1.88, 0.15, 46.91], [-1.88, 0.15, 44.29], [0.02, 2.06, 44.29], [0.02, 2.06, 41.66], [-1.88, 0.15, 41.66], [-1.88, 0.15, 39.04], [0.02, 2.06, 39.04], [-11.34, 2.1, 36.46], [-1.94, 0.07, 36.42], [-1.92, 0.07, 34.04], [-0.32, 1.88, 34.14]], "largest_force_eV_per_A": 0.05}, "notes_on_the_results": {"warnings": ["The slab of CaP carries a field, by which its levels are put 0.29 eV higher at the interface than in its middle. The values are less sure for that.", "In r²SCAN's narrower gaps the two crystals' bands overlap, so charge that passes between them may make the offsets too small."]}, "run_times": ["structure search with the learned potential PET-MAD and D3 (204 atoms): 478 s on 16 vCPUs (AMD EPYC).", "r²SCAN+rVV10 potentials and edges of a bulk crystal in our DFT code, 2 runs (2 to 12 atoms): 3 to 6 s each on 16 vCPUs (AMD EPYC).", "HSE06 band edges of a bulk crystal in our DFT code, 2 runs (2 to 12 atoms): 4 to 13 s each on 16 vCPUs (AMD EPYC).", "r²SCAN+rVV10 relaxation of a slab in our DFT code, 3 runs (96 to 204 atoms): 94 to 1,140 s each on 16 vCPUs (AMD EPYC, Intel Xeon).", "r²SCAN+rVV10 single point of a slab in our DFT code, 3 runs (96 to 204 atoms): 63 to 704 s each on 16 vCPUs (AMD EPYC, Intel Xeon)."]}